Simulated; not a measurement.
{"property": "segregation of a dopant, solute or vacancy to a planar fault", "host": "Ge", "host_structure": "diamond-cubic", "fault": "extrinsic stacking fault on (1 1 1)", "guest": "Al on a site of Ge, neutral, with its carrier, as in a heavily doped crystal", "series": ["Guests on sites of Ge at the extrinsic stacking fault on (1 1 1) in diamond-cubic Ge"], "definition": "A segregation energy is that of the cell with the guest at a site, less that with it at the reference, 11.1 Å from the fault's middle. A negative one means that the fault binds the guest. The record is for this charge alone, which needn't be the stable one. The dopant's carrier stays in the cell, at 2.6×10²⁰ per cm³, so a shallow one stands for a heavily doped crystal, and not for a lone neutral dopant.", "method": "r²SCAN in VASP 6.6.1, with plane waves and PAW, in a fixed periodic cell of 168 sites, in which the faults lie 23 Å apart and the guest 13.9 Å from its images. The learned potential PET-MAD, which knows no charge, relaxed 24 starts, with the guest or its neighbours pushed off each site. r²SCAN relaxed every atom, from each ideal site, shaken and without symmetry. It took the PAW files Ge and Al, and our own optimiser moved the atoms. Any Bader charges are critic2's, on VASP's grid, and any moments are within the PAW spheres. The plane waves had a cutoff of 350 eV, with Gaussian smearing of 0.05 eV, and energies are taken to zero width. It was relaxed on 3×3×1 k-points, and its energy is on 5×5×2. Each final structure was run with and without spin, on the coarser mesh, unless it had closed shells and a gap of over 0.4 eV, and the lower state kept. HSE06 and PBEsol repeated the main sites as single points on r²SCAN's structures, at 350 and 350 eV. The structures were scaled by 1.004 for PBEsol, which brings the pure host to that functional's own volume. HSE06 began from r²SCAN's spin, at the one k-point (¼, ¼, ¼) and with a coarser grid for the orbitals, and its energies add r²SCAN's change from those to its own mesh and grid. There is no spin–orbit coupling, and no vibration or temperature. Neighbours are listed out to 3.00 Å, or to 1.22 times the nearest one's distance if that is more. The clean fault's and the perfect crystal's values are from smaller cells, with their own meshes and cutoffs.", "known_errors": "No segregation energy has been checked against a measurement. Wider or longer cells moved ten guests' energies by 0.003 eV (3%) on average, and at most by 0.019. A search with about three times the starts, and harder shakes, changed one of 32 cases drawn at random by over 0.01 eV: an interstitial H, by 0.08. None of those guests had a lone pair. Any checks and tests that are quoted were made in another program, our DFT code, on like cells. On 33 cases in semiconductors, the two programs' segregation energies differed on average by 0.005 eV (2%) in r²SCAN and 0.004 (2%) in HSE06, and at most by 0.04 of 1.5 eV.", "doubts": ["Some of these results are doubtful; see the notes after them."], "segregation_energy_on_the_site_nearest_the_fault's_middle_eV": {"r2SCAN": -0.024, "HSE06": -0.029, "PBEsol": -0.022}, "agreement": "The methods agree on the sign. They span 0.007, or 28% of their mean size.", "sites": [{"height_ang": -1.23, "segregation_energy_eV": {"r2SCAN": -0.024, "HSE06": -0.029, "PBEsol": -0.022}, "r2SCAN": {"without_the_guest": {"stacking": "cubic", "neighbours_ang": "4 Ge at 2.459"}, "neighbours_ang": "1 Ge at 2.447, 3 Ge at 2.458", "move_off_the_site_ang": 0.01, "bader_charge_e": 1.8, "segregation_on_the_coarser_mesh_eV": -0.011}}, {"height_ang": -2.05, "segregation_energy_eV": {"r2SCAN": -0.021, "HSE06": -0.027, "PBEsol": -0.016}, "r2SCAN": {"without_the_guest": {"stacking": "hexagonal", "neighbours_ang": "3 Ge at 2.460, 1 Ge at 2.480"}, "neighbours_ang": "3 Ge at 2.457, 1 Ge at 2.468", "move_off_the_site_ang": 0.01, "bader_charge_e": 1.8, "segregation_on_the_coarser_mesh_eV": -0.008}}, {"height_ang": -4.53, "segregation_energy_eV": {"r2SCAN": -0.015}, "r2SCAN": {"without_the_guest": {"stacking": "hexagonal", "neighbours_ang": "3 Ge at 2.460, 1 Ge at 2.480"}, "neighbours_ang": "3 Ge at 2.456, 1 Ge at 2.467", "move_off_the_site_ang": 0.01, "bader_charge_e": 1.8, "segregation_on_the_coarser_mesh_eV": -0.01}}, {"height_ang": -5.35, "segregation_energy_eV": {"r2SCAN": -0.012}, "r2SCAN": {"without_the_guest": {"stacking": "cubic", "neighbours_ang": "4 Ge at 2.460"}, "neighbours_ang": "1 Ge at 2.451, 3 Ge at 2.456", "move_off_the_site_ang": 0.0, "bader_charge_e": 1.8, "segregation_on_the_coarser_mesh_eV": -0.007}}, {"height_ang": -8.63, "segregation_energy_eV": {"r2SCAN": -0.002}, "r2SCAN": {"without_the_guest": {"stacking": "cubic", "neighbours_ang": "4 Ge at 2.460"}, "neighbours_ang": "4 Ge at 2.451", "move_off_the_site_ang": 0.0, "bader_charge_e": 1.8, "segregation_on_the_coarser_mesh_eV": -0.002}}, {"height_ang": -11.09, "role": "the reference", "stands_at_eV": 0.0, "r2SCAN": {"without_the_guest": {"stacking": "cubic", "neighbours_ang": "4 Ge at 2.460"}, "neighbours_ang": "4 Ge at 2.453", "move_off_the_site_ang": 0.0, "bader_charge_e": 1.8}}], "relaxation_volume_at_the_reference_from_the_cell's_pressure_r2SCAN_ang3": 2.0, "clean_fault_r2SCAN": {"energy_mJ_per_m2": 71.8, "expansion_along_the_normal_ang": 0.043, "volume_for_each_site_ang3": 22.95}, "perfect_crystal_r2SCAN": {"space_group": "Fd-3m (227)", "unstrained_cell_to_which_the_indices_refer": {"a_ang": 5.68, "b_ang": 5.68, "c_ang": 5.68, "alpha": 90.0, "beta": 90.0, "gamma": 90.0}, "bulk_modulus_at_fixed_shape_and_sites_GPa": 73, "unstrained_gap_on_its_own_denser_mesh_eV": 0.37}, "structures_r2SCAN": {"about": "The atoms are those nearest the guest, in Å from it, with z along the fault's normal.", "cell_ang": [[12.049, -6.957, 0.0], [0.0, 13.913, 0.0], [0.0, 0.0, 22.998]], "at_a_height_of_-1.23_ang": ["Al 0.000 0.000 0.000", "Ge 0.001 0.000 2.447", "Ge -2.006 -1.159 -0.819", "Ge 0.001 2.317 -0.819", "Ge 2.007 -1.158 -0.819", "Ge -4.017 -0.020 -0.005", "Ge -1.991 3.489 -0.005", "Ge 1.993 3.490 -0.005", "Ge 4.018 -0.020 -0.005", "Ge -2.025 -3.470 -0.005", "Ge 2.027 -3.470 -0.006", "Ge -1.992 1.150 3.298", "Ge 0.000 -2.301 3.298", "Ge 1.993 1.150 3.298", "Ge -2.021 -1.168 -3.285", "Ge 0.001 2.335 -3.285", "Ge 2.023 -1.168 -3.285", "Ge 0.001 0.000 -4.099"], "at_the_reference": ["Al 0.000 0.000 0.000", "Ge 0.001 -0.001 2.451", "Ge -2.002 1.156 -0.820", "Ge 2.003 1.156 -0.820", "Ge 0.001 -2.313 -0.819", "Ge -1.992 -1.151 3.291", "Ge -4.016 0.019 -0.013", "Ge 0.001 2.301 3.291", "Ge -2.025 3.469 -0.014", "Ge 2.026 3.469 -0.013", "Ge -1.992 -3.489 -0.013", "Ge 1.994 -1.152 3.291", "Ge 2.026 1.169 -3.267", "Ge 4.018 0.019 -0.014", "Ge 0.001 -2.339 -3.267", "Ge 1.993 -3.489 -0.013", "Ge -2.025 1.169 -3.267"]}, "notes_on_the_results": {"doubts": ["In HSE06 a structure had a closed gap at its one k-point."]}, "run_times": ["r²SCAN relaxation of the perfect crystal, in VASP (2 atoms): 169 s on 16 vCPUs (AMD EPYC).", "r²SCAN relaxation of a fault, with single points of it and of the perfect crystal, in VASP (14 atoms): 325 s on 32 vCPUs (AMD EPYC).", "a search of a guest's sites and forms on the learned potential PET-MAD (168 atoms): 79 s on 16 vCPUs (AMD EPYC).", "r²SCAN runs of the wide cell without a guest, in VASP, 2 runs (168 atoms): 1,185 to 3,844 s each on 32 vCPUs (AMD EPYC).", "r²SCAN relaxation and single point of a guest at one site, in VASP, 6 runs (168 atoms): 5,903 to 9,827 s each on 32 vCPUs (AMD EPYC).", "HSE06 single points on r²SCAN's structures, in VASP, 3 runs (168 atoms): 1,532 to 2,153 s each on 32 vCPUs (AMD EPYC, Intel Xeon).", "PBEsol search for the perfect crystal's volume, in VASP (2 atoms): 15 s on 16 vCPUs (AMD EPYC).", "PBEsol single points on r²SCAN's structures, in VASP, 3 runs (168 atoms): 2,122 to 6,087 s each on 32 vCPUs (AMD EPYC, Intel Xeon)."]}